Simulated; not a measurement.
{"title": "Electromigration barriers: the Ti vacancy in TiSi", "crystal": {"formula": "TiSi", "structure": "FeB type", "space group": "Pnma (62)", "r²SCAN conventional cell's edges in Å, and its angles": [6.506, 3.631, 4.99, 90.0, 90.0, 90.0]}, "method": "Plane-wave PAW DFT in our DFT code, in a periodic cell of 96 sites, at the perfect crystal's lattice at 0 K, with no spin–orbit coupling or zero-point energy. The learned potential PET-MAD proposed the starting structures, and gives none of the values. Structures and vibrations are r²SCAN's, without spin, with 0.25 eV of Gaussian smearing and k-points about 0.21 Å⁻¹ apart. Energies are single points on an interpolated mesh that is three times as fine, extrapolated from 0.15 eV of smearing to none, each with a search for lower electronic and magnetic states at 0.31 Å⁻¹. PBEsol and RPBE take those structures, scaled to their own volumes of the crystal. The smooth cutoff's middle is 360 eV in r²SCAN and 360 eV in the others. Each energy is corrected to zero pressure, by r²SCAN's stress and bulk modulus.", "lab_check": "This method missed its lab check. The main method differed from the measured values of 12 energies of vacancies' formation and migration by 12% on average; 5 elements' activation energies of self-diffusion by 3% on average; 5 elements' diffusion coefficients at high temperatures by a factor of 6.9 on average (all too low); 7 tracers' activation energies in compounds by 27% on average (5 too high); and 4 tracers' diffusion coefficients in compounds by a factor of 110 on average (all too low). Those are in Al, Co, Cu, Mo, MoSi2, Ni2Si, Ni3Al, NiAl, TiAl and W, and we found no firm value for Ru, Rh or Ir. Only the compounds' tracers were outside our limits. Compounds were taken as exactly stoichiometric, though a slight excess of one element can move their energies by more than these misses.", "our_tests": "In r²SCAN, in five or six crystals of high symmetry, cells of over twice the size moved 24 single defects' formation energies by 2% on average (0.13 eV at most), and 10 vacancies' barriers by 2% (0.08 eV). One of those cells' 9 searches for an interstitial missed its lowest form, by 0.2 eV. Denser k-points moved such energies by under 1% on average, and prefactors by up to threefold. A second search, on another potential, repeated 20 of 20 defects' barriers, and VASP's single points differed on 13 by under 1% on average (0.04 eV at most). A search can still miss a lower form or route. ", "about": "As this defect travels it carries 1 Ti atom the other way. A migration barrier is the highest saddle of the lowest route found on which the defect advances without end, over the lowest form that has the same atoms, which needn't lie on that route. How much it carries depends on its number too, so the activation energy adds its formation energy, with atoms taken from or given to the bulk. That is an effective energy at 300 °C, with the chemical potentials that the bulk's single defects set at the exact composition. Rates are from classical harmonic transition-state theory, with the forms in equilibrium with each other, and are poor for barriers under about 0.15 eV. All methods use r²SCAN's vibrations of all the free atoms, in which any mode under 1.0 THz counts as that, but for a saddle's unstable one. Diffusion is that of a walk on the listed hops. A hop with no prefactor of its own takes that of r²SCAN's limiting one, and a form with no vibrations of its own takes the entropy of r²SCAN's lowest. The walk's count of parallel paths can be threefold off. The temperatures stand for a working chip, an accelerated test and the hottest step in making its wiring, at zero pressure. The current's force isn't calculated here. Lengths are in Å, volumes in Å³, charges in e and moments in μB. Bader charges are rough, and are left out where the program found their basins unstable.", "search": {"about": "The potential tried hops of near atoms of either element into an empty site, and of two in a chain where one alone fell back. The defect had to stay within about 5 Å across, with at most three further misplaced atoms or empty sites. It sought no saddle over 7 eV. r²SCAN screened the likely hops by single points, and refined the lowest routes by climbing-image elastic bands.", "on the potential": {"forms": 62, "elastic bands": 138}, "in r²SCAN": {"single points": 4, "relaxations": 1, "elastic bands": 2}}, "effective formation energy of its lowest form, eV": {"r²SCAN": 2.31, "PBEsol": 2.38, "RPBE": 2.09, "spread": "0.29 eV, or 13% of their mean size"}, "supercell": [[6.5063, 0.0, 9.9791], [6.5063, 0.0, -9.9791], [6.5063, 10.8941, 0.0]], "perfect crystal, in r²SCAN": {"Si": {"mean Bader charge": -1.25, "mean Bader volume": 18.8}, "Ti": {"mean Bader charge": 1.25, "mean Bader volume": 10.6}}, "forms, with energies over each method's lowest": [{"form": 1, "energy, eV": {"r²SCAN": 0.0, "PBEsol": 0.0, "RPBE": 0.0}, "in r²SCAN": {"parts": [{"part": "Ti vacancy", "neighbours": {"Si": "4 at 2.46, 1 at 2.49, 1 at 2.70, 1 at 2.73", "Ti": "2 at 3.22"}, "neighbours in the perfect cell": {"Si": "1 at 2.56, 4 at 2.57, 1 at 2.72, 1 at 2.76", "Ti": "2 at 3.19"}, "neighbours' mean Bader charges": {"Si": -1.02, "Ti": 1.26}}], "structure": {"elements, in order": "Si48Ti47", "positions": [[3.5735, 0.9078, 4.1993], [3.0622, 2.6626, 0.7789], [6.1147, 2.6701, 1.7895], [6.7878, 0.9079, -6.7674], [10.0443, 0.9079, -0.7148], [9.4824, 2.7022, -4.2742], [6.2275, 2.721, 6.7695], [6.7905, 0.9079, -1.7612], [10.051, 0.9079, 4.2677], [9.4699, 2.7232, 0.7244], [12.7244, 2.7242, 1.7723], [6.7544, 0.9078, 3.2237], [3.5702, 0.9079, -0.7153], [9.4732, 2.7247, 5.711], [6.2224, 2.7205, -3.2187], [6.7983, 0.9079, 8.2107], [10.0446, 4.5372, -0.7207], [9.4743, 6.3521, -4.2699], [12.7267, 6.3572, -3.2207], [6.7951, 4.54, -1.7764], [10.046, 4.5392, 4.2679], [9.4643, 6.3508, 0.7187], [12.7378, 6.3505, 1.7637], [6.7919, 4.5242, 3.1839], [3.518, 4.5246, -0.7003], [9.4743, 6.3578, 5.7092], [6.2204, 6.3526, -3.2206], [13.3017, 4.5428, -1.7731], [10.0451, 8.1747, 4.2613], [9.5685, 10.0473, 0.7788], [12.6211, 10.0397, 1.7894], [13.2937, 8.1672, -6.7668], [10.045, 4.5351, -5.7178], [15.9706, 6.3591, 0.7187], [6.2316, 6.3594, 1.7637], [13.2937, 4.5426, 3.2122], [16.5509, 8.1727, -0.7208], [15.9887, 10.0076, -4.2742], [12.7338, 9.9888, 6.7696], [13.3013, 8.1699, -1.7763], [10.046, 8.1706, -5.7113], [15.9762, 9.9866, 0.7244], [12.7244, 9.9856, -8.2067], [13.2982, 8.1856, 3.1839], [10.0242, 8.1853, -0.7002], [9.4733, 9.9851, -4.268], [12.7286, 9.9894, -3.2187], [6.7954, 8.1671, -1.7731], [8.5858, 2.7279, -6.8277], [5.3743, 2.7421, 4.3744], [1.1414, 0.9079, 0.6358], [10.9005, 0.9078, -3.1263], [8.6144, 2.7204, -1.853], [11.8707, 2.722, -0.6405], [7.6546, 0.9079, -4.347], [10.9002, 0.9078, 1.8547], [8.6207, 2.7174, 3.1338], [5.3634, 2.7272, -5.6294], [7.657, 0.9079, 0.6471], [4.3975, 0.9079, -3.1399], [8.6148, 2.7148, 8.1282], [5.3654, 2.7434, -0.6619], [7.656, 0.9078, 5.6254], [10.9044, 4.5339, -3.1389], [8.6159, 6.3527, -1.8553], [11.8607, 6.3639, -0.6421], [7.658, 4.5306, -4.358], [10.9038, 4.5395, 1.8542], [8.613, 6.3579, 3.1355], [11.8697, 6.3661, 4.3433], [7.6466, 4.5256, 0.6433], [10.8996, 4.5373, 6.8534], [15.1222, 6.3572, -1.8553], [5.3545, 6.346, -0.6421], [7.6443, 4.5379, 5.6177], [10.9075, 8.1513, 1.8543], [8.5858, 9.9818, 3.1513], [11.8806, 9.9677, 4.3744], [7.6624, 8.1857, 0.6345], [4.4013, 4.5586, 1.8542], [8.613, 6.3519, -6.8436], [11.8697, 6.3437, -5.6358], [14.1687, 4.5241, 0.6345], [10.9044, 8.1759, 6.8402], [15.1207, 9.9895, -1.853], [18.377, 9.9878, -0.6405], [14.1642, 8.1792, -4.358], [10.9038, 8.1703, -8.1249], [15.127, 9.9925, 3.1338], [11.8697, 9.9827, -5.6293], [14.1529, 8.1842, 0.6433], [10.8997, 8.1725, -3.1257], [8.6148, 9.9951, -1.8508], [11.8718, 9.9666, -0.6619], [14.1506, 8.1719, 5.6177]]}}}], "hops, with energies likewise": [{"hop": 1, "from form": 1, "to form": 1, "moves": ["Ti goes 3.25 Å, from Ti's site to Ti's site"], "saddle, eV": {"r²SCAN": 3.05, "PBEsol": 3.08, "RPBE": 2.84}, "r²SCAN Vineyard prefactor from form 1, THz": 38.0}, {"hop": 2, "from form": 1, "to form": 1, "moves": ["Ti goes 3.3 Å, from Ti's site to Ti's site"], "saddle, eV": {"r²SCAN": 3.53, "PBEsol": 3.55, "RPBE": 3.29}, "r²SCAN Vineyard prefactor from form 1, THz": 18.0}], "directions": {"along a": {"the hops in one period of r²SCAN's route, each in some orientation and sense": [2, 1, 2, 1], "limiting hop": {"r²SCAN": 2, "PBEsol": 2, "RPBE": 2}, "migration barrier, eV": {"r²SCAN": 3.53, "PBEsol": 3.55, "RPBE": 3.29, "spread": "0.27 eV, or 8% of their mean size"}, "activation energy, with its formation, eV": {"r²SCAN": 5.84, "PBEsol": 5.94, "RPBE": 5.38, "spread": "0.56 eV, or 10% of their mean size"}, "r²SCAN migration volume": 8.6, "rates": {"r²SCAN unstable mode, i THz": 4.2, "r²SCAN Vineyard prefactor from form 1, in the fixed cell, THz": 18.0, "prefactor with thermal expansion, as used, THz": 260.0, "log10 of the passages over one such saddle each way, per second, over the number of defects in the lowest form": {"100 °C": {"r²SCAN": -33.2, "PBEsol": -33.6, "RPBE": -30.0, "spread": 3.6}, "300 °C": {"r²SCAN": -16.6, "PBEsol": -16.8, "RPBE": -14.5, "spread": 2.3}, "400 °C": {"r²SCAN": -12.0, "PBEsol": -12.2, "RPBE": -10.2, "spread": 2.0}}}, "log10 of the defect's own diffusion coefficient at 300 °C, in cm²/s": {"r²SCAN": -31.3, "PBEsol": -31.5, "RPBE": -29.2}, "limiting saddle, in r²SCAN": {"moving atoms": [{"element": "Ti", "off the straight line": 0.43, "neighbours": {"Si": "1 at 2.34, 1 at 2.40, 1 at 2.54, 1 at 2.72, 1 at 2.82", "Ti": "1 at 2.69, 1 at 2.76"}, "Bader charge": 1.12, "Bader volume": 11.9}], "structure": {"elements, in order": "Si48Ti47", "positions": [[3.3245, 0.7929, 4.4253], [3.0388, 2.6698, 0.8349], [6.4634, 2.812, 1.6259], [6.7549, 0.8805, -6.7558], [10.0529, 0.9046, -0.7182], [9.48, 2.7233, -4.2718], [6.2079, 2.7185, 6.7168], [6.7748, 0.904, -1.7573], [10.0646, 0.8991, 4.2737], [9.4872, 2.7304, 0.7112], [12.7086, 2.7206, 1.7817], [6.8329, 0.9295, 3.2103], [3.5635, 0.9019, -0.7003], [9.485, 2.7236, 5.7133], [6.2102, 2.7275, -3.2032], [6.7908, 0.9178, 8.2038], [10.0645, 4.5402, -0.7321], [9.4781, 6.3291, -4.2996], [12.7228, 6.3313, -3.2229], [6.7969, 4.5438, -1.7768], [10.0677, 4.5537, 4.2781], [9.5077, 6.3841, 0.7125], [12.7401, 6.3621, 1.7668], [6.7249, 4.4779, 3.2561], [3.525, 4.5198, -0.6988], [9.4852, 6.3598, 5.7095], [6.2311, 6.3504, -3.2234], [13.3036, 4.5104, -1.771], [10.044, 8.1786, 4.2569], [9.5599, 10.0339, 0.7683], [12.6401, 10.0553, 1.7944], [13.2907, 8.1592, -6.7683], [10.1443, 4.4656, -5.7513], [15.9615, 6.3597, 0.7148], [6.2789, 6.361, 1.7805], [13.2635, 4.5598, 3.2124], [16.5526, 8.1608, -0.7251], [15.9337, 9.9136, -4.1927], [12.7256, 9.994, 6.741], [13.2961, 8.1494, -1.7775], [10.0348, 8.1553, -5.7128], [15.9985, 9.9678, 0.7279], [12.7094, 9.9747, -8.211], [13.2962, 8.1984, 3.1925], [10.0324, 8.19, -0.7185], [9.4752, 9.9762, -4.2732], [12.7088, 9.9667, -3.2039], [6.8027, 8.1732, -1.7851], [8.4962, 2.733, -6.7959], [4.6058, 2.1218, 2.988], [1.1299, 0.894, 0.6491], [10.8711, 0.8885, -3.1187], [8.6133, 2.7195, -1.8519], [11.8838, 2.7154, -0.6318], [7.5918, 0.8984, -4.3112], [10.8937, 0.9062, 1.851], [8.6812, 2.7469, 3.1318], [5.3661, 2.7229, -5.6208], [7.6958, 0.8657, 0.6164], [4.3903, 0.9004, -3.1318], [8.6227, 2.7001, 8.1497], [5.3688, 2.7348, -0.6319], [7.6832, 0.9118, 5.6277], [10.8974, 4.535, -3.1319], [8.6313, 6.3531, -1.8725], [11.8706, 6.3547, -0.6481], [7.6522, 4.5301, -4.3641], [10.9003, 4.5504, 1.8489], [8.6275, 6.3604, 3.1267], [11.8735, 6.3849, 4.3488], [7.7195, 4.6267, 0.6014], [10.9015, 4.5401, 6.8605], [15.1179, 6.3353, -1.8591], [5.3653, 6.356, -0.6377], [7.6902, 4.5385, 5.6395], [10.9202, 8.1677, 1.8543], [8.5651, 9.9527, 3.1348], [11.8378, 10.0306, 4.3434], [7.6702, 8.1899, 0.6311], [4.4633, 4.6053, 1.786], [8.6175, 6.3309, -6.8423], [11.8676, 6.3661, -5.6368], [14.1695, 4.5129, 0.6544], [10.9184, 8.1574, 6.849], [15.1007, 9.9829, -1.8158], [18.3785, 9.9845, -0.6547], [14.138, 8.1393, -4.3579], [10.9151, 8.1434, -8.1229], [15.1348, 9.9804, 3.125], [11.8622, 9.958, -5.6233], [14.1537, 8.1819, 0.6436], [10.8962, 8.1481, -3.1356], [8.6077, 10.0037, -1.866], [11.874, 9.9579, -0.6524], [14.1571, 8.1721, 5.619]]}}}, "along b": {"the hops in one period of r²SCAN's route, each in some orientation and sense": [1, 1], "limiting hop": {"r²SCAN": 1, "PBEsol": 1, "RPBE": 1}, "migration barrier, eV": {"r²SCAN": 3.05, "PBEsol": 3.08, "RPBE": 2.84, "spread": "0.24 eV, or 8% of their mean size"}, "activation energy, with its formation, eV": {"r²SCAN": 5.37, "PBEsol": 5.47, "RPBE": 4.94, "spread": "0.53 eV, or 10% of their mean size"}, "r²SCAN migration volume": 6.1, "rates": {"r²SCAN unstable mode, i THz": 4.3, "r²SCAN Vineyard prefactor from form 1, in the fixed cell, THz": 38.0, "prefactor with thermal expansion, as used, THz": 260.0, "log10 of the passages over one such saddle each way, per second, over the number of defects in the lowest form": {"100 °C": {"r²SCAN": -26.8, "PBEsol": -27.2, "RPBE": -24.0, "spread": 3.2}, "300 °C": {"r²SCAN": -12.4, "PBEsol": -12.7, "RPBE": -10.6, "spread": 2.1}, "400 °C": {"r²SCAN": -8.4, "PBEsol": -8.7, "RPBE": -6.9, "spread": 1.8}}}, "log10 of the defect's own diffusion coefficient at 300 °C, in cm²/s": {"r²SCAN": -27.9, "PBEsol": -28.2, "RPBE": -26.1}, "limiting saddle, in r²SCAN": {"moving atoms": [{"element": "Ti", "off the straight line": 0.0, "neighbours": {"Si": "2 at 2.33, 2 at 3.02, 2 at 3.07", "Ti": "2 at 2.98, 2 at 3.05"}, "Bader charge": 1.16, "Bader volume": 12.5}], "structure": {"elements, in order": "Si48Ti47", "positions": [[3.6216, 0.7906, 4.5559], [2.8847, 2.8408, 0.4335], [6.0697, 2.6318, 1.7877], [6.9428, 0.9996, -6.7772], [10.0406, 0.9093, -0.672], [9.4645, 2.7126, -4.2503], [6.2084, 2.715, 6.7681], [6.7777, 0.9151, -1.75], [10.0593, 0.9044, 4.2491], [9.4595, 2.727, 0.7404], [12.7573, 2.7585, 1.7604], [6.7615, 0.8729, 3.2292], [3.548, 0.9188, -0.7392], [9.4782, 2.7222, 5.6615], [6.2349, 2.7163, -3.2395], [6.8042, 0.9164, 8.2005], [10.037, 4.5362, -0.7229], [9.4971, 6.3279, -4.3074], [12.6982, 6.354, -3.2334], [6.7944, 4.5381, -1.7807], [10.0349, 4.5349, 4.2369], [9.4513, 6.3537, 0.7155], [12.7257, 6.3513, 1.7948], [6.7572, 4.5094, 3.1704], [3.5478, 4.6277, -0.8247], [9.4671, 6.3386, 5.7037], [6.246, 6.3526, -3.2203], [13.2823, 4.5508, -1.7989], [10.0509, 8.1439, 4.2767], [9.5884, 10.116, 0.8549], [12.6371, 10.0133, 1.7927], [13.2883, 8.1617, -6.7481], [9.9304, 4.4095, -5.8444], [15.9742, 6.3815, 0.7128], [6.2305, 6.3638, 1.7585], [13.3881, 4.5122, 3.1969], [16.558, 8.1869, -0.7141], [15.971, 9.8977, -4.1649], [12.7428, 9.9747, 6.7884], [13.2728, 8.1729, -1.7692], [10.0675, 8.1719, -5.7051], [15.9902, 9.9906, 0.7526], [12.7616, 10.0161, -8.1599], [13.2994, 8.1742, 3.1948], [10.0218, 8.1977, -0.6822], [9.4819, 9.9893, -4.2666], [12.7244, 9.9874, -3.2088], [6.8206, 8.1715, -1.7561], [9.7593, 1.8157, -7.4843], [5.3743, 2.7058, 4.3876], [1.1319, 0.9256, 0.602], [10.905, 0.8923, -3.0375], [8.6074, 2.7138, -1.8305], [11.8672, 2.7302, -0.6341], [7.6834, 0.8744, -4.315], [10.9344, 0.9281, 1.8638], [8.5844, 2.7033, 3.1257], [5.3537, 2.7372, -5.6448], [7.6589, 0.8942, 0.6553], [4.4052, 0.9177, -3.159], [8.6138, 2.7391, 8.0271], [5.3292, 2.757, -0.6745], [7.6516, 0.9012, 5.6236], [10.8922, 4.521, -3.1583], [8.6294, 6.3496, -1.8698], [11.8504, 6.365, -0.6341], [7.6588, 4.5481, -4.3444], [10.8905, 4.5473, 1.8467], [8.596, 6.3452, 3.1319], [11.8689, 6.3477, 4.3422], [7.6296, 4.517, 0.6394], [10.9261, 4.5348, 6.792], [15.0944, 6.3916, -1.8703], [5.3734, 6.3776, -0.6451], [7.628, 4.5288, 5.5983], [10.8978, 8.149, 1.8616], [8.6168, 9.9759, 3.2208], [11.8935, 9.9167, 4.3961], [7.6815, 8.2233, 0.665], [4.3957, 4.5496, 1.7687], [8.6211, 6.3765, -6.8511], [11.8374, 6.3022, -5.6546], [14.1316, 4.6088, 0.5934], [10.9307, 8.1338, 6.8598], [15.099, 9.9907, -1.8025], [18.397, 9.9967, -0.6088], [14.1454, 8.1478, -4.3444], [10.9228, 8.1803, -8.1215], [15.1346, 9.9782, 3.1429], [11.8892, 10.0086, -5.6289], [14.1562, 8.1778, 0.6473], [10.8894, 8.1759, -3.1197], [8.6267, 10.0045, -1.8313], [11.8601, 9.9774, -0.6451], [14.1748, 8.1605, 5.6237]]}}}, "along c": {"the hops in one period of r²SCAN's route, each in some orientation and sense": [2, 2], "limiting hop": {"r²SCAN": 2, "PBEsol": 2, "RPBE": 2}, "energies and rates": "the same as along a", "log10 of the defect's own diffusion coefficient at 300 °C, in cm²/s": {"r²SCAN": -31.5, "PBEsol": -31.7, "RPBE": -29.4}}}, "for reference, copper's vacancy, calculated alike": {"migration barrier, eV": {"r²SCAN": 0.81, "PBEsol": 0.82, "RPBE": 0.69}, "activation energy, with its formation, eV": {"r²SCAN": 1.96, "PBEsol": 2.07, "RPBE": 1.68}}, "run_times": ["r²SCAN relaxation of the crystal, and its stresses in each functional, in our DFT code (8 atoms): 76 s on 16 vCPUs (AMD EPYC).", "r²SCAN relaxation in our DFT code (96 atoms): 12 s on 16 vCPUs (AMD EPYC).", "r²SCAN single point, with a search for lower electronic states, in our DFT code (96 atoms): 19 s on one H100.", "PBEsol single point, with a search for lower electronic states, in our DFT code, 4 runs (95 to 96 atoms): 13 to 19 s each on one H200.", "RPBE single point, with a search for lower electronic states, in our DFT code, 4 runs (95 to 96 atoms): 16 to 21 s each on one H200.", "r²SCAN vibrations in our DFT code, 5 runs (95 to 96 atoms): 20 to 613 s each on one H200.", "search for forms and paths on a learned potential (95 atoms): 1,890 s on 16 vCPUs (AMD EPYC).", "r²SCAN single points on proposed structures in our DFT code (95 atoms): 13 s on one H100.", "r²SCAN relaxation in our DFT code (95 atoms): 11 s on one H200.", "r²SCAN climbing-image elastic band in our DFT code, 2 runs (95 atoms): 22 to 32 s each on one H200.", "r²SCAN single point, with a search for lower electronic states, in our DFT code, 3 runs (95 atoms): 20 to 27 s each on one H200."]}